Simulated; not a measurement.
{"formula": "Ca6Si2NH", "space_group": "P2_1/c", "property": "band gap", "method": {"name": "HSE06, without phonons or spin–orbit coupling, but for the values that name the coupling", "program": "dft", "known_error": "In our tests on 150 semiconductors to which it gave 1 to 4 eV, HSE06 missed the measured gap by 0.3 eV on average, and was up to about 1 eV too narrow in ionic ones."}, "values": {"band_gap_eV": 1.36, "gap_type": "direct", "valence_top_at": "Γ", "conduction_bottom_at": "Γ", "least_direct_gap_eV": 1.36, "band_gap_with_spin_orbit_eV": 1.35}, "structure": {"cell": {"a": 6.782, "b": 6.798, "c": 11.743, "beta": 125.23}, "sites": [["Ca", "4e", 0.1819, 0.0085, 0.2406], ["Ca", "4e", 0.2373, 0.7263, 0.0305], ["Ca", "4e", 0.3036, 0.208, 0.0307], ["Si", "4e", 0.2552, 0.0268, 0.7499], ["N", "2a", 0, 0, 0], ["H", "2d", 0.5, 0, 0.5]], "relaxed_in": "r²SCAN", "starting_structure": "a guess, made by putting other elements into another crystal's structure, and relaxing or resizing it with learned potentials"}, "ground_state": {"method": "r²SCAN", "program": "dft", "energy_above_hull_meV_per_atom": 0, "band_gap_eV": 1.04, "magnetic_order": "none"}, "notes_on_the_results": {"notes": ["The gap with spin–orbit coupling is HSE06's, less the 0.01 eV that the coupling takes from the gap in r²SCAN on this structure."]}, "run_times": {"this_property": ["HSE06 single point with band energies (20 atoms, 36 k-points, bands at 6 k-points): 27 s on 32 vCPUs (Intel Xeon).", "r²SCAN+SOC single point with band energies (20 atoms, 24 k-points, with a search for the band edges over many further k-points): 28 s on 16 vCPUs (AMD EPYC).", "Together these used 22 vCPU-minutes.", "Of these, the runs added for a study of the band edges with spin–orbit coupling (methods run: r²SCAN+SOC) used 7.5 vCPU-minutes.", "A calculation may also rest on runs that weren't added for it."]}}